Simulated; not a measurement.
{"series": "Defects on a site of O in bixbyite In2O3, at the charge 0", "what_changes": "the guest", "about": "These values are gathered from the members' own records, and the series may have further members that aren't given here. A pair of members is compared in the methods that have both. The methods disagree on it if two put it in opposite orders, each by more than any stated margin, and it's otherwise too close to tell if one is within that margin. Signs are counted likewise. A percentage is null where the mean size is within the margin. Agreement between methods doesn't show that they're right.", "quantities": [{"quantity": "the relaxation volume, in Å³", "methods_and_checks": ["Plane-wave PAW DFT, from supercells' stresses, with each method on its own lattice. Against measurements, and as a share of their mean size, HSE06 missed the volumes of 12 dopants in Si, Ge, GaAs and diamond by 20% on average, the pressure shifts of 16 levels in Si, Ge, GaAs and InP by 19%, and the traceless dipoles of 6 defects in Si and diamond by 26%, with every clear sign right. Most of those levels' shifts are largely the band's own. No other host was checked, and so no oxide or nitride."], "members": [{"member": "N on a site of O", "HSE06": 2.5, "DD-r²SCAN": 2.6, "r²SCAN": 2.4}, {"member": "S on a site of O", "HSE06": 13.9, "DD-r²SCAN": 13.6, "r²SCAN": 13.8}, {"member": "Se on a site of O", "HSE06": 18.1, "DD-r²SCAN": 17.6, "r²SCAN": 18.0}, {"member": "Te on a site of O", "HSE06": 26.5, "DD-r²SCAN": 25.8, "r²SCAN": 26.4}], "agreement": {"margin": 0.7, "all methods": {"on_each_member's_sign": {"agree": 4, "disagree": 0}, "on_each_pair's_order": {"agree": 6, "disagree": 0}}, "DD-r²SCAN against HSE06": {"on_each_member's_sign": {"agree": 4, "disagree": 0}, "on_each_pair's_order": {"agree": 6, "disagree": 0}, "mean_difference": -0.35, "mean_absolute_difference_as_percent_of_the_mean_size": 2.6, "mean_absolute_difference_in_changes_between_members_as_percent_of_their_mean_size": 3.4}, "r²SCAN against HSE06": {"on_each_member's_sign": {"agree": 4, "disagree": 0}, "on_each_pair's_order": {"agree": 6, "disagree": 0}, "mean_difference": -0.1, "mean_absolute_difference_as_percent_of_the_mean_size": 0.7, "mean_absolute_difference_in_changes_between_members_as_percent_of_their_mean_size": 0.0}}}]}